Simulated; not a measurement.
{"material": "I4/mmm NbGa₃(001) on I-42m Cu₂ZnGeS₄(001)", "family": "metals on semiconductors and insulators", "design": {"substrate": "Cu2ZnGeS4", "film": "NbGa3", "fit": 1}, "method": "One abrupt interface between two stoichiometric slabs in vacuum, at 0 K, with the film strained to the substrate. Indices are on the axes of each space group's standard setting. Each crystal was relaxed beforehand in r²SCAN+rVV10 in VASP. The learned potential PET-MAD ranked its faces and endings, and with D3 chose the arrangement, and but for magnetic metals and some other magnets set the film's thinning and inner displacements and each slab's far face, which DFT holds as they are. r²SCAN+rVV10 in our DFT code (PAW, 480 eV, dipole correction) relaxed up to 6 Å on each side of the interface, and the same atoms of each slab alone, for up to three pairs of endings. The values are those of the pair with the highest work of separation less the cost of its two cuts, which is the potential's less what the bare slabs gain in DFT. Band edges are those of the unstrained bulk crystals in HSE06, plus any spin–orbit shift from r²SCAN in VASP, lined up by the atoms' potentials in each slab's middle, and followed to the interface along any field there.", "check_against_measurements": {"summary": "The barriers were compared with published measurements on 249 pairs, whatever face was measured and with a pair's two barriers related by its measured gap, and were 0.45 eV off for electrons and 0.53 for holes (root mean square), with the largest misses on wide gaps. Their differences between two substrates under one metal beat predicting none, though for electrons only narrowly without the gaps of over 5 eV, but those between two metals on one substrate didn't: they were 0.44 eV off against 0.38, though 70% of those measured at 0.2 eV or more had the right sign. The works were compared with those of 62 pairs, mostly from liquid drops on ceramics or glass and then raised by 28% (the median by which the solid metals' calculated surface energies exceed their liquids' measured surface tensions), and were 0.76 J/m² too high on average, most of all on nitrides, SiC and diamond, and their differences were worse than predicting none (1.04 against 0.54 J/m²). The dipole is unchecked. Where two metals' barriers were calculated to differ by 0.65 eV or more, the measured difference was typically a third of that, so a ranking of metals is the calculation's, and may not hold in real contacts. The 25 electron barriers that were calculated at 0.6 eV or less, with 1.5 eV or more for holes, were 0.5 eV too low on average. About a fifth of the library was added after this comparison: most of its magnets, ordered alloys and semimetals, every crystal of over 24 atoms, and those with Pr, Nd or a noble gas. Eleven electron barriers with those metals, seven of them Cr's, were then 0.77 eV off, or 0.43 without Cr on BN, which was 2.2 eV too low. Three more were stopped unfinished.", "properties": {"electron barrier": {"bar": "missed, with an error in a change of substrate of 0.63 eV, against a bar of 0.40 and 1.31 for predicting no change", "least_change_taken_as_resolved": "0.65 eV"}, "hole barrier": {"bar": "missed, with an error in a change of substrate of 0.80 eV, against a bar of 0.40 and 1.71 for predicting no change", "least_change_taken_as_resolved": "0.8 eV"}}, "failed": {"a barrier's change between two metals on one substrate": "an error of 0.44 eV, against a bar of 0.40 and 0.38 for predicting no change", "work of separation": "an error in a change of 1.04 J/m², against a bar of 0.45 and 0.54 for predicting no change"}}, "warnings": ["Nothing tests how far the two crystals would react in time, or whether this interface could be grown. Other faces, endings or oxygen contents can give very different values."], "caution": "Some of these results are doubtful; see the notes after them.", "substrate": {"formula": "Cu2ZnGeS4", "space_group": "I-42m", "lattice_lengths_A": [5.262, 5.262, 10.58], "face": "(001)", "cells_in_the_ending": 1, "outer_planes_before_relaxing": "Cu, S₂ at 1.3 Å, ZnGe at 2.6 Å (the cut goes through a plane of Cu₂, and leaves it partly filled, with Cu)", "on_the_relaxed_bare_face": "each element's outermost atom lies at a depth of 0.0 Å for Cu, 0.3 Å for S, 1.6 Å for Zn and 1.7 Å for Ge", "hse06_gap_eV": 1.66, "r2scan_rvv10_gap_without_spin_orbit_coupling_eV": 0.8, "spin_orbit_coupling_included": true, "bare_ionisation_energy_eV": 5.42, "bare_electron_affinity_eV": 3.75}, "film": {"formula": "NbGa3", "space_group": "I4/mmm", "lattice_lengths_A": [3.779, 3.779, 8.69], "face": "(001)", "cells_in_the_ending": 1, "outer_planes_before_relaxing": "NbGa, Ga₂ at 2.2 Å", "on_the_relaxed_bare_face": "each element's outermost atom lies at a depth of 0.0 Å for Ga and 0.5 Å for Nb", "note": "The lattice lengths are the unstrained crystal's, and the bare levels the strained film's.", "bare_work_function_eV": 4.41}, "fit": "2 cells of NbGa₃(001) on 1 of Cu₂ZnGeS₄(001), with [1-10] along [100], in 27.7 Å² and 64 atoms; the film is strained by −1.5% and −1.5% in the plane and +0.8% along its normal", "values": {"electron_barrier_eV": 0.17, "hole_barrier_eV": 1.49, "work_of_separation_J_per_m2": 1.7, "shortest_distance_across_A": 2.5, "interface_dipole_eV": 0.49}, "standard_errors": {"electron_barrier_eV": 0.2, "hole_barrier_eV": 0.2, "interface_dipole_eV": 0.2}, "definitions": {"electron_barrier_eV": "The substrate's conduction edge less the Fermi level.", "hole_barrier_eV": "The Fermi level less the substrate's valence edge.", "work_of_separation_J_per_m2": "The energy to part the interface into two relaxed slabs, with the film still strained.", "shortest_distance_across_A": "The shortest distance between an atom of the substrate and one of the film.", "interface_dipole_eV": "How far joining raises the film's levels against the substrate's, from where a common vacuum level puts them.", "standard_errors": "Rough allowances for tied endings, a field in a slab, charge in r²SCAN's bands or a semimetal's gap on the k-mesh. They aren't statistical, and leave out the method's own error."}, "search": ["the learned potential PET-MAD, with D3's dispersion, relaxed 32 placings of 2 pairs of endings, and has a work of separation of 2.11 J/m² for this one", "Cu₂ZnGeS₄ ends, before relaxing and in one cell of its face, in Cu, S₂ at 1.3 Å, ZnGe at 2.6 Å (the cut goes through a plane of Cu₂, and leaves it partly filled, with Cu)", "NbGa₃ ends, before relaxing and in one cell of its face, in NbGa, Ga₂ at 2.2 Å"], "other_endings": ["in the same DFT with NbGa₃ ending in Ga₂, NbGa at 2.2 Å, which ranks 0.49 J/m² behind: electron barrier 0.95 eV, hole barrier 0.72 eV, dipole −0.08 eV and work of separation 1.17 J/m², with a bare work function of 4.62 eV for NbGa₃ and Ga–Cu nearest across (its joined cell's furthest atom, of Ga, moved 0.13 Å)"], "bonding": "shortest distance across 2.50 Å (Ga–Cu, the film's atom first); contacts within 1.17 times their covalent radii and 0.7 Å of both atoms' shortest: Ga–Cu 7.2 per nm² at 2.50 Å, Nb–Cu 7.2 per nm² at 2.67 Å, Nb–S 7.2 per nm² at 2.71 Å", "structure": {"cell_A": [[5.262, 0.0, 0.0], [0.0, 5.262, 0.0], [0.0, 0.0, 51.2]], "symbols": "Cu S S Zn Ge S S Cu Cu S S Zn Ge S S Cu Cu S S Zn Ge S S Cu Cu S S Zn Ge S S Cu Cu S S Zn Ge S S Cu Ga Ga Nb Ga Ga Ga Nb Ga Ga Ga Nb Ga Ga Ga Nb Ga Ga Ga Nb Ga Ga Ga Nb Ga", "substrate_atoms": 40, "positions_from_the_learned_potential_A": [[2.62, 0.0, 6.69], [1.22, 1.54, 6.95], [4.03, 3.74, 6.95], [5.26, 0.0, 8.28], [2.63, 2.63, 8.32], [1.36, 3.93, 9.68], [3.9, 1.35, 9.68], [0.0, 2.63, 10.95], [2.63, 0.0, 10.98], [3.99, 3.99, 12.27], [1.28, 1.28, 12.27], [2.63, 2.63, 13.62], [0.0, 0.0, 13.62], [3.99, 1.28, 14.97], [1.28, 3.99, 14.97], [2.63, 0.0, 16.27], [0.0, 2.63, 16.27], [1.36, 1.36, 17.56], [3.91, 3.91, 17.56], [0.0, 0.0, 18.91], [2.63, 2.63, 18.91], [1.36, 3.91, 20.26], [3.91, 1.36, 20.26], [0.0, 2.63, 21.56], [2.63, 0.0, 21.56], [3.99, 3.99, 22.85], [1.28, 1.28, 22.85], [2.63, 2.63, 24.2], [0.0, 0.0, 24.2], [3.99, 1.28, 25.55], [1.28, 3.99, 25.55], [2.63, 5.26, 26.82], [0.0, 2.63, 26.85], [1.38, 1.34, 28.15], [3.89, 3.91, 28.15], [5.26, 5.26, 29.46], [2.63, 2.63, 29.51], [1.2, 3.79, 30.86], [4.06, 1.45, 30.86], [2.62, 5.26, 31.62], [5.25, 2.63, 44.49], [2.62, 2.64, 44.51], [3.93, 1.32, 42.12], [3.93, 3.95, 42.33], [2.62, 2.63, 40.01], [5.25, 2.63, 40.01], [3.93, 3.96, 37.8], [3.94, 1.32, 37.81], [5.25, 2.63, 35.63], [2.62, 2.63, 35.61], [3.94, 1.36, 33.47], [3.96, 3.96, 33.27], [2.62, 0.0, 44.49], [5.25, 0.0, 44.51], [1.3, 3.95, 42.12], [1.3, 1.32, 42.33], [5.25, 0.0, 40.01], [2.62, 0.0, 40.01], [1.31, 1.31, 37.8], [1.3, 3.94, 37.81], [2.62, 0.0, 35.6], [5.26, 0.0, 35.59], [1.3, 3.9, 33.47], [1.28, 1.29, 33.27]], "relaxed_positions_A": [[2.62, 0.0, 6.69], [1.22, 1.54, 6.95], [4.03, 3.74, 6.95], [5.26, 0.0, 8.28], [2.63, 2.63, 8.32], [1.36, 3.93, 9.68], [3.9, 1.35, 9.68], [0.0, 2.63, 10.95], [2.63, 0.0, 10.98], [3.99, 3.99, 12.27], [1.28, 1.28, 12.27], [2.63, 2.63, 13.62], [0.0, 0.0, 13.62], [3.99, 1.28, 14.97], [1.28, 3.99, 14.97], [2.63, 0.0, 16.27], [0.0, 2.63, 16.27], [1.36, 1.36, 17.56], [3.91, 3.91, 17.56], [0.0, 0.0, 18.91], [2.63, 2.63, 18.91], [1.36, 3.91, 20.26], [3.91, 1.36, 20.26], [0.0, 2.63, 21.56], [2.63, 0.0, 21.56], [3.99, 3.99, 22.85], [1.28, 1.28, 22.85], [2.63, 2.63, 24.2], [0.0, 0.0, 24.2], [3.99, 1.28, 25.55], [1.28, 3.99, 25.55], [2.63, 5.26, 26.82], [-0.0, 2.63, 26.85], [1.37, 1.35, 28.13], [3.89, 3.91, 28.13], [5.26, 5.26, 29.46], [2.63, 2.63, 29.51], [1.19, 3.8, 30.85], [4.07, 1.46, 30.85], [2.63, 5.26, 31.64], [5.26, 2.63, 44.56], [2.62, 2.64, 44.59], [3.94, 1.32, 42.19], [3.94, 3.95, 42.41], [2.63, 2.63, 40.08], [5.26, 2.63, 40.08], [3.94, 3.95, 37.89], [3.94, 1.32, 37.84], [5.26, 2.63, 35.67], [2.63, 2.63, 35.64], [3.93, 1.34, 33.55], [3.99, 3.94, 33.26], [2.62, -0.0, 44.56], [5.25, 0.0, 44.59], [1.31, 3.95, 42.19], [1.31, 1.32, 42.41], [5.26, 0.0, 40.08], [2.62, 0.0, 40.08], [1.31, 1.31, 37.89], [1.31, 3.95, 37.84], [2.62, 0.0, 35.64], [5.26, 0.0, 35.63], [1.32, 3.92, 33.55], [1.26, 1.32, 33.26]], "largest_force_eV_per_A": 0.026}, "notes_on_the_results": {"known_limit": "Against measurements of liquid metals on crystals with a gap, this method's works of separation did worse than predicting no change. They are those of ideal, clean faces, and can be many times the measured ones, above all on diamond, SiC and nitrides. Our DFT code often warns that a k-mesh, which is shifted off Γ, lacks the crystal's symmetry. For 107 bulk crystals with that warning, the HSE06 gaps were within 0.1 eV of VASP's. Its effect on the slabs is untested. ", "warnings": ["Cu₂ZnGeS₄'s bare levels, and so the dipole, are those of its partly filled plane, and may be far from a real surface's. So may the line-up, where the crystals hardly bond.", "The Fermi level has reached r²SCAN's own conduction band, whose carriers hold it back, so the barriers are less sure. The edges are read just behind the relaxed atoms."]}, "run_times": ["structure search with the learned potential PET-MAD and D3 (64 atoms): 157 s on 16 vCPUs (AMD EPYC).", "r²SCAN+rVV10 potentials and edges of a bulk crystal in our DFT code (8 atoms): 7 s on 16 vCPUs (AMD EPYC).", "HSE06 band edges of a bulk crystal in our DFT code (8 atoms): 18 s on 16 vCPUs (AMD EPYC).", "r²SCAN+rVV10 relaxation of a slab in our DFT code, 5 runs (24 to 64 atoms): 37 to 266 s each on 16 vCPUs (AMD EPYC, Intel Xeon).", "r²SCAN+rVV10 single point of a slab in our DFT code, 5 runs (24 to 64 atoms): 39 to 285 s each on 16 vCPUs (Intel Xeon)."]}